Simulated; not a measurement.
{"series": "Re clusters on Mo(110), with half a layer of O in threefold hollows (2×1)", "what_changes": "the number of atoms", "about": "These values are gathered from the members' own records, and the series may have further members that aren't given here. A pair of members is compared in the methods that have both. The methods disagree on it if two put it in opposite orders, each by more than any stated margin, and it's otherwise too close to tell if one is within that margin. Signs are counted likewise. A percentage is null where the mean size is within the margin. Agreement between methods doesn't show that they're right.", "quantities": [{"quantity": "energy per atom over the bulk metal, in eV", "methods_and_checks": ["Slab DFT in our DFT code, on the lowest flat and heaped clusters that a search with learned potentials and DFT found. Each semilocal method relaxed those, and any hybrid's or VASP's values are single points. A positive binding is a gain. One that breaks or much stretches a bond of the slab counts as reacted, and is used only where no other was found, or where most clusters react. A cluster is heaped if an atom sits on top of others, or stands over 1.2 Å above one and clearly further from the slab, so an upright one counts. Any other is called flat, and can be tilted, puckered or even three-dimensional. Either may be a saddle. This method missed our own marks against measurements. In r²SCAN+rVV10, dimers' binding on metals had a median error of 47% (0.09 eV; always guessing the measured median gives 34%), too strong in 6 of 14, with the right sign in 10 of 11 changes over 0.1 eV. Lone atoms' binding, nearly all on metals, had a median error of 26% (0.53 eV; always guessing the measured median gives 15%), too strong in 21 of 26, with the right sign in 48 of 62 changes over 0.1 eV. Whether the flat cluster of six is the lower gave the observed wetting in 50 of 59 pairs, and wrongly said 'wets' in 9 and 'does not wet' in 0, while guessing that metals alone are wetted gets 50. No nitride, silica or passivated face was among these. The search can miss a form's lowest cluster, and the slab, its mesh or a sheet's cell can be too small. A search of twice the effort from another seed, on 25 random pairs whose surface mostly stays intact, ended over 0.1 eV lower for 8 of 129 structures and as much higher for 1 (by at most 1.2 eV, or 11% of that one's binding against free atoms). It found 6 forms that the first hadn't, and missed 3. With a denser mesh (and a metal one layer thicker) or a wider sheet, the binding per atom of 12 clusters of four against free atoms moved by at most 0.09 eV (2%). Heaped less flat moved by at most 0.11 eV (10% of its mean size), but for one case whose new search missed the lowest heap, by 2.0 eV."], "members": [{"member": "2 atoms", "note": "In RPBE its lone adatom is another, from a wider search. The surface reacts, and a lower structure may well have been missed.", "r²SCAN+rVV10": 2.02, "RPBE": 1.68, "PBEsol": 1.99}, {"member": "3 atoms", "note": "In RPBE its lone adatom is another, from a wider search. The surface reacts, and a lower structure may well have been missed.", "r²SCAN+rVV10": 1.75, "RPBE": 1.49, "PBEsol": 1.73}], "agreement": {"margin": 0.04, "all methods": {"on_each_member's_sign": {"agree": 2, "disagree": 0}, "on_each_pair's_order": {"agree": 1, "disagree": 0}}, "RPBE against r²SCAN+rVV10": {"on_each_member's_sign": {"agree": 2, "disagree": 0}, "on_each_pair's_order": {"agree": 1, "disagree": 0}, "mean_difference": -0.3, "mean_absolute_difference_as_percent_of_the_mean_size": 15.9, "mean_absolute_difference_in_changes_between_members_as_percent_of_their_mean_size": 29.6}, "PBEsol against r²SCAN+rVV10": {"on_each_member's_sign": {"agree": 2, "disagree": 0}, "on_each_pair's_order": {"agree": 1, "disagree": 0}, "mean_difference": -0.025, "mean_absolute_difference_as_percent_of_the_mean_size": 1.3, "mean_absolute_difference_in_changes_between_members_as_percent_of_their_mean_size": 3.7}}}]}